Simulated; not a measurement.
{"material": "Fm-3m ZrO₂(110) on P2₁3 FeSi(110)", "family": "junctions of semiconductors and insulators", "design": {"substrate": "FeSi", "film": "ZrO2 Fm-3m", "fit": 1}, "method": "One abrupt interface between two stoichiometric slabs in vacuum, at 0 K, with the film strained to the substrate. Indices are on the axes of each space group's standard setting. Each crystal was relaxed beforehand in r²SCAN+rVV10 in VASP. The learned potential PET-MAD ranked its faces and endings, and with D3 chose the arrangement, and but for magnetic metals and some other magnets set the film's thinning and inner displacements and each slab's far face, which DFT holds as they are. r²SCAN+rVV10 in our DFT code (PAW, 480 eV, dipole correction) relaxed up to 6 Å on each side of the interface, and the same atoms of each slab alone, for up to three pairs of endings. The values are those of the pair with the highest work of separation less the cost of its two cuts, which is the potential's less what the bare slabs gain in DFT. Band edges are those of the unstrained bulk crystals in HSE06, plus any spin–orbit shift from r²SCAN in VASP, lined up by the atoms' potentials in each slab's middle, and followed to the interface along any field there.", "check_against_measurements": {"summary": "The valence offsets were compared with published measurements on 103 pairs, whatever face was measured, and the conduction offsets on 40, many of them derived from measured gaps. They were 0.91 and 0.93 eV off (root mean square). Half of the valence offsets were within 0.38 eV, but 19 missed by over 1 eV, and the worst by 3.9 eV. Sorted afterwards, those with a face that is said to be made neutral by a partly filled plane, or with a warning of a field, did no better than predicting no change, and those with a gap of over 6 eV were about 1.2 eV off. The work and the dipole are unchecked. About a fifth of the library was added after this comparison: most of its magnets, ordered alloys and semimetals, every crystal of over 24 atoms, and those with Pr, Nd or a noble gas.", "properties": {"valence offset": {"bar": "missed, with a mean error in a change of 0.92 eV, against a bar of 0.35 and 1.76 for predicting no change", "least_change_taken_as_resolved": "0.95 eV"}, "conduction offset": {"bar": "missed, with a mean error in a change of 0.70 eV, against a bar of 0.35 and 1.42 for predicting no change", "least_change_taken_as_resolved": "0.95 eV"}}}, "known_limit": "Our DFT code often warns that a k-mesh, which is shifted off Γ, lacks the crystal's symmetry. For 107 bulk crystals with that warning, the HSE06 gaps were within 0.1 eV of VASP's. Its effect on the slabs is untested.", "warnings": ["FeSi is taken to have no magnetic order, and so has no spin here, whether or not r²SCAN would give it a moment.", "Nothing tests how far the two crystals would react in time, or whether this interface could be grown. Other faces, endings or oxygen contents can give very different values."], "caution": "Some of these results are doubtful; see the notes after them.", "substrate": {"formula": "FeSi", "space_group": "P2_13", "lattice_lengths_A": [4.399, 4.399, 4.399], "face": "(110)", "cells_in_the_ending": 1, "outer_planes_before_relaxing": "Si, FeSi at 0.6 Å, Fe₂ at 1.3 Å, FeSi at 2.1 Å", "on_the_relaxed_bare_face": "each element's outermost atom lies at a depth of 0.0 Å for Si and 0.6 Å for Fe", "hse06_gap_eV": 1.46, "r2scan_rvv10_gap_without_spin_orbit_coupling_eV": 0.33, "spin_orbit_coupling_included": false, "bare_ionisation_energy_eV": 5.96, "bare_electron_affinity_eV": 4.5}, "film": {"formula": "ZrO2", "space_group": "Fm-3m", "lattice_lengths_A": [5.081, 5.081, 5.081], "face": "(110)", "cells_in_the_ending": 1, "outer_planes_before_relaxing": "ZrO₂, ZrO₂ at 1.8 Å", "on_the_relaxed_bare_face": "each element's outermost atom lies at a depth of 0.0 Å for O and 0.3 Å for Zr", "note": "The lattice lengths are the unstrained crystal's, and the bare levels the strained film's.", "hse06_gap_eV": 5.0, "r2scan_rvv10_gap_without_spin_orbit_coupling_eV": 3.89, "spin_orbit_coupling_included": true, "bare_ionisation_energy_eV": 6.54, "bare_electron_affinity_eV": 1.54}, "fit": "3 cells of ZrO₂(110) on 2 of FeSi(110), with [1-1-2] along [1-10], in 54.7 Å² and 227 atoms; the film is strained by +0.0% and +0.0% in the plane and +0.2% along its normal", "values": {"valence_offset_eV": -2.97, "conduction_offset_eV": 0.57, "work_of_separation_J_per_m2": 1.63, "shortest_distance_across_A": 1.7, "interface_dipole_eV": -2.39, "alignment": "straddling (type I), with the lower conduction edge in FeSi and the higher valence edge in FeSi"}, "standard_errors": {}, "definitions": {"valence_offset_eV": "The film's valence edge less the substrate's.", "conduction_offset_eV": "The film's conduction edge less the substrate's.", "work_of_separation_J_per_m2": "The energy to part the interface into two relaxed slabs, with the film still strained.", "shortest_distance_across_A": "The shortest distance between an atom of the substrate and one of the film.", "interface_dipole_eV": "How far joining raises the film's levels against the substrate's, from where a common vacuum level puts them."}, "search": ["the learned potential PET-MAD, with D3's dispersion, relaxed 32 placings, and has a work of separation of 2.02 J/m² for this one", "FeSi ends, before relaxing and in one cell of its face, in Si, FeSi at 0.6 Å, Fe₂ at 1.3 Å, FeSi at 2.1 Å", "ZrO₂ ends, before relaxing and in one cell of its face, in ZrO₂, ZrO₂ at 1.8 Å"], "other_endings": [], "bonding": "shortest distance across 1.70 Å (O–Si, the film's atom first); contacts within 1.17 times their covalent radii and 0.7 Å of both atoms' shortest: O–Si 5.5 per nm² at 1.70–1.79 Å, O–Fe 3.7 per nm² at 2.05–2.10 Å, Zr–Fe 5.5 per nm² at 2.62–3.26 Å, Zr–Si 3.7 per nm² at 2.87–3.22 Å", "structure": {"cell_A": [[0.0, 6.221, 0.0], [-8.797, 0.0, 0.0], [0.0, 0.0, 57.6]], "symbols": "Si Fe Si Fe Fe Fe Si Si Si Fe Si Fe Fe Fe Si Si Si Fe Si Fe Fe Fe Si Si Si Fe Si Fe Fe Fe Si Si Si Fe Si Fe Fe Fe Si Si Si Fe Si Fe Fe Fe Si Si Si Fe Si Fe Fe Fe Si Si Si Fe Si Fe Fe Fe Si Si Si Fe Si Fe Fe Fe Si Si Si Fe Si Fe Fe Fe Si Si Si Fe Si Fe Fe Fe Si Si Si Fe Si Fe Fe Fe Si Si Si Fe Si Fe Fe Fe Si Si Si Fe Si Fe Fe Fe Si Si Si Fe Si Fe Fe Fe Si Si Si Fe Si Fe Fe Fe Si Si Zr O O Zr O O Zr O O Zr O O Zr O O Zr O O Zr O O Zr O O Zr O O Zr O O Zr O O Zr O O Zr O O Zr O O Zr O O Zr O O Zr O O Zr O O Zr O O Zr O O Zr O O Zr O O Zr O O Zr O O Zr O O Zr O O Zr O O Zr O O Zr O O Zr O O Zr O O Zr O O Zr O O", "substrate_atoms": 128, "positions_from_the_learned_potential_A": [[-1.74, 6.09, 6.84], [-3.93, 5.55, 7.42], [-2.65, 3.68, 7.44], [-0.47, 3.19, 8.07], [-2.67, 1.53, 8.23], [-1.7, 5.34, 8.97], [-0.42, 1.02, 8.75], [-3.99, 4.69, 9.5], [-1.79, 3.08, 9.87], [-3.92, 2.4, 10.44], [-2.6, 0.59, 10.45], [-0.49, 0.01, 11.16], [-2.69, 4.66, 11.32], [-1.71, 2.25, 12.0], [-0.4, 4.09, 12.0], [-4.0, 1.56, 12.56], [-1.8, 0.0, 12.98], [-3.9, 5.52, 13.55], [-2.6, 3.68, 13.55], [-0.5, 3.11, 14.25], [-2.7, 1.56, 14.4], [-1.7, 5.37, 15.11], [-0.4, 0.99, 15.11], [-4.0, 4.67, 15.67], [-1.8, 3.11, 16.09], [-3.9, 2.41, 16.66], [-2.6, 0.57, 16.66], [-0.5, 0.0, 17.36], [-2.7, 4.67, 17.51], [-1.7, 2.26, 18.22], [-0.4, 4.1, 18.22], [-4.0, 1.56, 18.78], [-1.8, 0.0, 19.2], [-3.9, 5.52, 19.77], [-2.6, 3.68, 19.77], [-0.5, 3.11, 20.47], [-2.7, 1.56, 20.63], [-1.7, 5.37, 21.33], [-0.4, 0.99, 21.33], [-4.0, 4.67, 21.9], [-1.8, 3.11, 22.32], [-3.9, 2.41, 22.88], [-2.6, 0.57, 22.88], [-0.5, 0.0, 23.58], [-2.7, 4.67, 23.74], [-1.7, 2.26, 24.44], [-0.4, 4.1, 24.44], [-4.0, 1.56, 25.01], [-1.8, 0.0, 25.43], [-3.9, 5.52, 25.97], [-2.59, 3.68, 25.99], [-0.5, 3.11, 26.7], [-2.69, 1.56, 26.85], [-1.7, 5.36, 27.52], [-0.4, 0.98, 27.55], [-3.97, 4.67, 28.08], [-1.75, 3.1, 28.6], [-3.88, 2.42, 29.12], [-2.56, 0.59, 29.11], [-0.51, 0.07, 29.75], [-2.69, 4.67, 29.92], [-1.6, 2.29, 30.74], [-0.52, 4.33, 30.9], [-3.93, 1.02, 31.08], [-6.14, 6.09, 6.84], [-8.33, 5.55, 7.42], [-7.05, 3.68, 7.44], [-4.87, 3.19, 8.07], [-7.07, 1.53, 8.23], [-6.1, 5.34, 8.97], [-4.82, 1.02, 8.75], [-8.39, 4.69, 9.5], [-6.19, 3.08, 9.87], [-8.32, 2.4, 10.44], [-7.0, 0.59, 10.45], [-4.89, 0.01, 11.16], [-7.09, 4.66, 11.32], [-6.11, 2.25, 12.0], [-4.8, 4.09, 12.0], [-8.4, 1.56, 12.56], [-6.2, 0.0, 12.98], [-8.3, 5.52, 13.55], [-7.0, 3.68, 13.55], [-4.9, 3.11, 14.25], [-7.09, 1.56, 14.4], [-6.1, 5.37, 15.11], [-4.8, 0.99, 15.11], [-8.4, 4.67, 15.67], [-6.2, 3.11, 16.09], [-8.3, 2.41, 16.66], [-7.0, 0.57, 16.66], [-4.9, 0.0, 17.36], [-7.09, 4.67, 17.51], [-6.1, 2.26, 18.22], [-4.8, 4.1, 18.22], [-8.4, 1.56, 18.78], [-6.2, 0.0, 19.2], [-8.3, 5.52, 19.77], [-7.0, 3.68, 19.77], [-4.9, 3.11, 20.47], [-7.09, 1.56, 20.63], [-6.1, 5.37, 21.33], [-4.8, 0.99, 21.33], [-8.4, 4.67, 21.9], [-6.2, 3.11, 22.32], [-8.3, 2.41, 22.88], [-7.0, 0.57, 22.88], [-4.9, 0.0, 23.58], [-7.09, 4.67, 23.74], [-6.1, 2.26, 24.44], [-4.8, 4.1, 24.44], [-8.4, 1.56, 25.01], [-6.2, 0.0, 25.43], [-8.31, 5.51, 25.99], [-7.01, 3.67, 25.99], [-4.89, 3.1, 26.69], [-7.1, 1.55, 26.84], [-6.13, 5.34, 27.49], [-4.8, 0.98, 27.51], [-8.41, 4.68, 28.14], [-6.18, 3.09, 28.56], [-8.26, 2.45, 29.08], [-7.03, 0.54, 29.15], [-4.94, 6.21, 29.59], [-7.13, 4.64, 29.99], [-5.96, 2.25, 30.76], [-4.87, 4.19, 30.46], [-8.21, 1.48, 31.11], [-7.17, 4.84, 50.49], [-7.92, 0.66, 50.75], [-6.4, 2.81, 50.76], [-7.16, 1.73, 49.1], [-4.98, 1.71, 48.92], [-6.43, 5.87, 48.92], [-7.16, 4.85, 47.05], [-7.88, 0.71, 47.13], [-6.42, 2.79, 47.12], [-7.16, 1.73, 45.34], [-4.96, 1.73, 45.34], [-6.43, 5.88, 45.34], [-7.16, 4.84, 43.54], [-7.89, 0.7, 43.54], [-6.43, 2.77, 43.54], [-7.16, 1.73, 41.74], [-4.96, 1.73, 41.74], [-6.43, 5.88, 41.74], [-7.16, 4.84, 39.94], [-7.89, 0.7, 39.94], [-6.43, 2.77, 39.94], [-7.16, 1.73, 38.14], [-4.96, 1.73, 38.14], [-6.43, 5.88, 38.14], [-7.19, 4.85, 36.37], [-7.96, 0.64, 36.34], [-6.46, 2.7, 36.3], [-7.15, 1.76, 34.52], [-4.87, 1.78, 34.56], [-6.43, 6.01, 34.52], [-7.05, 4.8, 32.74], [-7.92, 0.66, 32.62], [-6.46, 2.71, 32.7], [-1.3, 0.69, 50.49], [-2.05, 2.73, 50.75], [-0.53, 4.88, 50.76], [-1.3, 3.8, 49.1], [-7.91, 3.78, 48.92], [-0.57, 1.72, 48.92], [-1.3, 0.7, 47.05], [-2.02, 2.78, 47.13], [-0.55, 4.86, 47.12], [-1.3, 3.81, 45.34], [-7.89, 3.81, 45.34], [-0.56, 1.73, 45.34], [-1.3, 0.7, 43.54], [-2.03, 2.77, 43.54], [-0.56, 4.84, 43.54], [-1.3, 3.81, 41.74], [-7.89, 3.81, 41.74], [-0.56, 1.73, 41.74], [-1.3, 0.7, 39.94], [-2.03, 2.77, 39.94], [-0.56, 4.84, 39.94], [-1.3, 3.81, 38.14], [-7.89, 3.81, 38.14], [-0.56, 1.73, 38.14], [-1.3, 0.68, 36.4], [-2.04, 2.68, 36.32], [-0.6, 4.77, 36.32], [-1.27, 3.79, 34.51], [-7.85, 3.89, 34.51], [-0.49, 1.78, 34.47], [-1.33, 0.68, 32.83], [-2.15, 2.7, 32.74], [-0.58, 4.76, 32.63], [-4.23, 2.76, 50.49], [-4.99, 4.81, 50.75], [-3.46, 0.74, 50.76], [-4.23, 5.87, 49.1], [-2.04, 5.86, 48.92], [-3.5, 3.8, 48.92], [-4.23, 2.77, 47.05], [-4.95, 4.85, 47.13], [-3.48, 0.71, 47.12], [-4.23, 5.88, 45.34], [-2.03, 5.88, 45.34], [-3.5, 3.8, 45.34], [-4.23, 2.77, 43.54], [-4.96, 4.84, 43.54], [-3.5, 0.69, 43.54], [-4.23, 5.88, 41.74], [-2.03, 5.88, 41.74], [-3.5, 3.8, 41.74], [-4.23, 2.77, 39.94], [-4.96, 4.84, 39.94], [-3.5, 0.69, 39.94], [-4.23, 5.88, 38.14], [-2.03, 5.88, 38.14], [-3.5, 3.8, 38.14], [-4.22, 2.76, 36.41], [-5.03, 4.8, 36.31], [-3.54, 0.64, 36.36], [-4.25, 5.88, 34.6], [-2.02, 5.92, 34.55], [-3.4, 3.89, 34.65], [-4.23, 2.9, 32.96], [-5.0, 4.79, 32.92], [-3.52, 0.59, 32.66]], "relaxed_positions_A": [[-1.74, 6.09, 6.84], [-3.93, 5.55, 7.42], [-2.65, 3.68, 7.44], [-0.47, 3.19, 8.07], [-2.67, 1.53, 8.23], [-1.7, 5.34, 8.97], [-0.42, 1.02, 8.75], [-3.99, 4.69, 9.5], [-1.79, 3.08, 9.87], [-3.92, 2.4, 10.44], [-2.6, 0.59, 10.45], [-0.49, 0.01, 11.16], [-2.69, 4.66, 11.32], [-1.71, 2.25, 12.0], [-0.4, 4.09, 12.0], [-4.0, 1.56, 12.56], [-1.8, 0.0, 12.98], [-3.9, 5.52, 13.55], [-2.6, 3.68, 13.55], [-0.5, 3.11, 14.25], [-2.7, 1.56, 14.4], [-1.7, 5.37, 15.11], [-0.4, 0.99, 15.11], [-4.0, 4.67, 15.67], [-1.8, 3.11, 16.09], [-3.9, 2.41, 16.66], [-2.6, 0.57, 16.66], [-0.5, 0.0, 17.36], [-2.7, 4.67, 17.51], [-1.7, 2.26, 18.22], [-0.4, 4.1, 18.22], [-4.0, 1.56, 18.78], [-1.8, 0.0, 19.2], [-3.9, 5.52, 19.77], [-2.6, 3.68, 19.77], [-0.5, 3.11, 20.47], [-2.7, 1.56, 20.63], [-1.7, 5.37, 21.33], [-0.4, 0.99, 21.33], [-4.0, 4.67, 21.9], [-1.8, 3.11, 22.32], [-3.9, 2.41, 22.88], [-2.6, 0.57, 22.88], [-0.5, 0.0, 23.58], [-2.7, 4.67, 23.74], [-1.7, 2.26, 24.44], [-0.4, 4.1, 24.44], [-4.0, 1.56, 25.01], [-1.8, 0.0, 25.43], [-3.9, 5.52, 25.97], [-2.6, 3.68, 26.0], [-0.5, 3.11, 26.71], [-2.69, 1.56, 26.85], [-1.71, 5.37, 27.52], [-0.39, 0.98, 27.56], [-3.97, 4.68, 28.08], [-1.77, 3.12, 28.6], [-3.91, 2.43, 29.13], [-2.59, 0.59, 29.09], [-0.54, 0.03, 29.74], [-2.69, 4.68, 29.94], [-1.63, 2.29, 30.8], [-0.49, 4.31, 30.94], [-3.89, 0.97, 31.1], [-6.14, 6.09, 6.84], [-8.33, 5.55, 7.42], [-7.05, 3.68, 7.44], [-4.87, 3.19, 8.07], [-7.07, 1.53, 8.23], [-6.1, 5.34, 8.97], [-4.82, 1.02, 8.75], [-8.39, 4.69, 9.5], [-6.19, 3.08, 9.87], [-8.32, 2.4, 10.44], [-7.0, 0.59, 10.45], [-4.89, 0.01, 11.16], [-7.09, 4.66, 11.32], [-6.11, 2.25, 12.0], [-4.8, 4.09, 12.0], [-8.4, 1.56, 12.56], [-6.2, 0.0, 12.98], [-8.3, 5.52, 13.55], [-7.0, 3.68, 13.55], [-4.9, 3.11, 14.25], [-7.09, 1.56, 14.4], [-6.1, 5.37, 15.11], [-4.8, 0.99, 15.11], [-8.4, 4.67, 15.67], [-6.2, 3.11, 16.09], [-8.3, 2.41, 16.66], [-7.0, 0.57, 16.66], [-4.9, 0.0, 17.36], [-7.09, 4.67, 17.51], [-6.1, 2.26, 18.22], [-4.8, 4.1, 18.22], [-8.4, 1.56, 18.78], [-6.2, 0.0, 19.2], [-8.3, 5.52, 19.77], [-7.0, 3.68, 19.77], [-4.9, 3.11, 20.47], [-7.09, 1.56, 20.63], [-6.1, 5.37, 21.33], [-4.8, 0.99, 21.33], [-8.4, 4.67, 21.9], [-6.2, 3.11, 22.32], [-8.3, 2.41, 22.88], [-7.0, 0.57, 22.88], [-4.9, 0.0, 23.58], [-7.09, 4.67, 23.74], [-6.1, 2.26, 24.44], [-4.8, 4.1, 24.44], [-8.4, 1.56, 25.01], [-6.2, 0.0, 25.43], [-8.31, 5.52, 25.98], [-7.01, 3.68, 26.0], [-4.9, 3.1, 26.7], [-7.1, 1.55, 26.85], [-6.13, 5.34, 27.49], [-4.79, 0.97, 27.52], [-8.4, 4.69, 28.15], [-6.2, 3.1, 28.57], [-8.29, 2.44, 29.12], [-7.05, 0.53, 29.1], [-4.96, 6.21, 29.6], [-7.14, 4.65, 30.02], [-5.94, 2.25, 30.78], [-4.87, 4.19, 30.44], [-8.18, 1.36, 31.1], [-7.11, 4.84, 50.53], [-7.87, 0.67, 50.79], [-6.35, 2.82, 50.8], [-7.11, 1.73, 49.14], [-4.92, 1.72, 48.96], [-6.38, 5.88, 48.96], [-7.11, 4.85, 47.09], [-7.83, 0.71, 47.16], [-6.36, 2.79, 47.16], [-7.11, 1.74, 45.37], [-4.91, 1.74, 45.37], [-6.38, 5.88, 45.37], [-7.11, 4.85, 43.57], [-7.84, 0.7, 43.57], [-6.38, 2.77, 43.57], [-7.11, 1.74, 41.77], [-4.91, 1.74, 41.77], [-6.38, 5.88, 41.77], [-7.11, 4.85, 39.97], [-7.84, 0.7, 39.97], [-6.38, 2.77, 39.97], [-7.11, 1.74, 38.17], [-4.91, 1.74, 38.17], [-6.38, 5.88, 38.17], [-7.15, 4.86, 36.37], [-7.94, 0.6, 36.41], [-6.44, 2.66, 36.34], [-7.09, 1.76, 34.51], [-4.8, 1.82, 34.56], [-6.37, 6.04, 34.6], [-7.02, 4.78, 32.76], [-7.88, 0.64, 32.65], [-6.43, 2.68, 32.72], [-1.25, 0.7, 50.53], [-2.0, 2.74, 50.79], [-0.48, 4.89, 50.8], [-1.25, 3.81, 49.14], [-7.86, 3.79, 48.96], [-0.52, 1.73, 48.96], [-1.25, 0.7, 47.09], [-1.97, 2.79, 47.16], [-0.5, 4.87, 47.16], [-1.25, 3.81, 45.37], [-7.84, 3.81, 45.37], [-0.51, 1.74, 45.37], [-1.25, 0.7, 43.57], [-1.98, 2.77, 43.57], [-0.51, 4.85, 43.57], [-1.25, 3.81, 41.77], [-7.84, 3.81, 41.77], [-0.51, 1.74, 41.77], [-1.25, 0.7, 39.97], [-1.98, 2.77, 39.97], [-0.51, 4.85, 39.97], [-1.25, 3.81, 38.17], [-7.84, 3.81, 38.17], [-0.51, 1.74, 38.17], [-1.25, 0.67, 36.4], [-2.02, 2.64, 36.36], [-0.58, 4.73, 36.36], [-1.23, 3.76, 34.52], [-7.78, 3.91, 34.55], [-0.42, 1.78, 34.52], [-1.3, 0.68, 32.84], [-2.09, 2.66, 32.81], [-0.55, 4.7, 32.68], [-4.18, 2.77, 50.53], [-4.94, 4.81, 50.79], [-3.41, 0.74, 50.8], [-4.18, 5.88, 49.14], [-1.99, 5.86, 48.96], [-3.45, 3.8, 48.96], [-4.18, 2.78, 47.09], [-4.9, 4.86, 47.16], [-3.43, 0.72, 47.16], [-4.18, 5.89, 45.37], [-1.98, 5.89, 45.37], [-3.45, 3.81, 45.37], [-4.18, 2.77, 43.57], [-4.91, 4.85, 43.57], [-3.45, 0.7, 43.57], [-4.18, 5.89, 41.77], [-1.98, 5.89, 41.77], [-3.45, 3.81, 41.77], [-4.18, 2.77, 39.97], [-4.91, 4.85, 39.97], [-3.45, 0.7, 39.97], [-4.18, 5.89, 38.17], [-1.98, 5.89, 38.17], [-3.45, 3.81, 38.17], [-4.17, 2.76, 36.4], [-5.0, 4.76, 36.36], [-3.53, 0.61, 36.4], [-4.2, 5.88, 34.61], [-1.96, 5.96, 34.59], [-3.34, 3.92, 34.68], [-4.18, 2.91, 32.91], [-4.99, 4.77, 33.0], [-3.49, 0.54, 32.69]], "largest_force_eV_per_A": 0.066}, "notes_on_the_results": {"warnings": ["Alone, the slab of FeSi has states deep in its gap, as a face that isn't fully reconstructed does. Its bare levels, the dipole and the work may therefore be far from a real surface's, and so may the line-up where the crystals hardly bond.", "The joined cell has next to no gap in r²SCAN, so the offsets depend on how the states there are filled."]}, "run_times": ["structure search with the learned potential PET-MAD and D3 (227 atoms): 505 s on 16 vCPUs (Intel Xeon).", "r²SCAN+rVV10 potentials and edges of a bulk crystal in our DFT code, 2 runs (3 to 8 atoms): 3 to 6 s each on 16 vCPUs (AMD EPYC).", "HSE06 band edges of a bulk crystal in our DFT code, 2 runs (3 to 8 atoms): 7 to 10 s each on 16 vCPUs (AMD EPYC, Intel Xeon).", "r²SCAN+rVV10 relaxation of a slab in our DFT code, 3 runs (99 to 227 atoms): 94 to 1,171 s each on 16 vCPUs (AMD EPYC, Intel Xeon).", "r²SCAN+rVV10 single point of a slab in our DFT code, 3 runs (99 to 227 atoms): 128 to 483 s each on 16 vCPUs (Intel Xeon)."]}